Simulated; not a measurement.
{"formula": "Ba3Ca3Mn2N8", "space_group": "P2_12_12_1", "property": "orbital make-up of the electronic states", "method": {"name": "r²SCAN, with Löwdin's projections of the states", "program": "our DFT code", "known_error": "In our tests on 61 crystals, our DFT code and VASP agreed within 0.05 eV on a centre and 1 point on a share nine times in ten, but another choice of orbitals often changes a share by 10 to 60% of itself, and typically moves a centre by 0.1 eV, or by 0.3 for an early metal's d and 0.7 for a metal's p."}, "notes": ["Our DFT code projects the states on free atoms' orbitals, made orthogonal by Löwdin's method, and our own script averages over energy, so counts and shares are approximate.", "A shell's centre is the mean energy of the middle 80% of its filled states, over all its element's atoms, and its marks are the means around their 10% and 90% points. Its count includes its share of the bonds, so a formally empty shell has one too.", "What a shell has below the lowest energy that is counted, as in the 2s bands of N, O and F, is left out, so its count can be short.", "Energies are from the valence-band top, and states are counted down to −12 eV, or −17 for Ba 5p. A shell may have gaps between its marks, so its centre is a mean and needn't be a level. Weight in a distant band can pull a mark far out, and the centre too.", "The shares of the highest filled and the lowest empty state are means over any states that are degenerate with them. Those within 0.3 eV can differ, since a flatter band nearby can outweigh that state.", "The rest of the states lies in shells that aren't named, such as most elements' outer s, or in no orbital, as between the atoms. Most metals' empty p shells aren't projected on, so their neighbours' counts and shares take in part of that weight.", "The empty d shells of Ba and Ca are projected on for the shares, and not for the counts.", "The d shells of Ba and Ca are wide enough to take in part of the neighbours' states, so their weight in the filled states can be too high.", "These states are calculated without spin–orbit coupling, which would split Ba 5p.", "The remaining notes are on the crystal's structure and ground state.", "r²SCAN can choose the wrong magnetic order, or give one to a crystal that really has none."], "caution": "The crystal's structure or ground state is in some doubt; see the notes after the results.", "values": {"filled_shells": {"Ba 5p": {"electrons_per_atom": 5.9, "centre_eV": -13.03, "lower_mark_eV": -14.8, "upper_mark_eV": -11.6}, "Mn 3d": {"electrons_per_atom": 5.0, "centre_eV": -4.56, "lower_mark_eV": -5.2, "upper_mark_eV": -2.3}, "N 2p": {"electrons_per_atom": 4.4, "centre_eV": -3.19, "lower_mark_eV": -4.8, "upper_mark_eV": -1.5}}, "shares_within_0.3_eV_of_the_valence_band_top_percent": {"N 2p": 42, "Mn 3d": 41, "Ba 5d": 7, "Ca 3d": 6, "the rest": 5}, "shares_within_0.3_eV_of_the_conduction_band_bottom_percent": {"N 2p": 43, "Mn 3d": 42, "Ba 5d": 6, "Ca 3d": 4, "the rest": 5}, "shares_of_the_highest_filled_state_percent": {"N 2p": 47, "Mn 3d": 40, "Ca 3d": 5, "Ba 5d": 4, "the rest": 5}, "shares_of_the_lowest_empty_state_percent": {"Mn 3d": 42, "N 2p": 40, "Ba 5d": 8, "Ca 3d": 4, "the rest": 7}, "other_spins_edge_below_the_valence_band_top_eV": 1.31, "other_spins_edge_above_the_conduction_band_bottom_eV": 0.45, "top_and_bottom_have_opposite_spins": false}, "structure": {"cell": {"a": 9.343, "b": 9.996, "c": 11.41}, "sites": [["Ba", "4a", 0.0701, 0.005, 0.3668], ["Ba", "4a", 0.0741, 0.5142, 0.6289], ["Ba", "4a", 0.1228, 0.7227, 0.8951], ["Ca", "4a", 0.142, 0.2105, 0.1143], ["Ca", "4a", 0.209, 0.6264, 0.3553], ["Ca", "4a", 0.2188, 0.1304, 0.6476], ["Mn", "4a", 0.0369, 0.845, 0.6279], ["Mn", "4a", 0.0425, 0.3465, 0.3606], ["N", "4a", 0.0546, 0.9805, 0.086], ["N", "4a", 0.0671, 0.4652, 0.9344], ["N", "4a", 0.0726, 0.7432, 0.216], ["N", "4a", 0.0742, 0.2425, 0.7904], ["N", "4a", 0.1229, 0.2606, 0.4754], ["N", "4a", 0.1246, 0.7562, 0.5189], ["N", "4a", 0.1651, 0.9114, 0.7214], ["N", "4a", 0.1722, 0.4018, 0.2626]], "relaxed_in": "r²SCAN", "starting_structure": "a guess, made by putting other elements into another crystal's structure, and relaxing or resizing it with learned potentials"}, "ground_state": {"method": "r²SCAN", "program": "our DFT code", "energy_above_hull_meV_per_atom": 0, "magnetic_order": "ferromagnetic"}, "notes_on_the_results": {"notes": ["The highest energy at which Ba 5p holds most of the states is −11.54 eV, and the next band begins 6.05 eV above that.", "The remaining notes are on the crystal's structure and ground state.", "Calculated moments can open a gap as narrow as this crystal's in one that is really a metal, as r²SCAN's do in TaSe₂, though a real gap may also be wider."]}, "run_times": {"this_property": ["Our DFT code, r²SCAN single point with density of states, 2 runs (64 atoms, 48 k-points, 180-point k-mesh for the density of states, spin-polarised): 25 to 39 min each on 16 vCPUs (Intel Xeon).", "Of these, the runs added for the analysis of the shells (methods run: r²SCAN) used 10 vCPU-hours.", "Of these, the runs added for the analysis of the band edges (methods run: r²SCAN) used 6.8 vCPU-hours.", "A calculation may also rest on runs that weren't added for it."]}}